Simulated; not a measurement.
{"material": "amorphous Si₁₇As₁₁Se₇₂", "family": "chalcogenide glasses", "design": {"Ge": 0, "As": 11, "Sb": 0, "Si": 17, "Ga": 0, "chalcogens": {"Se": 100}}, "nominal_atomic_percent": {"Si": 17, "As": 11, "Se": 72.0}, "method": "One small cell of this glass, which a learned potential quenched from the melt. r²SCAN-D3 in the DFT code relaxed the atoms without spin, in a cell whose volume the potential had set, and HSE06 was run on the result. A gap lies between a cell's highest filled and lowest empty levels at Γ. The gap without tail states leaves about four orbitals per hundred atoms out of each band. The formation energy is from the elements' crystals, with no correction. The quench is many orders of magnitude faster than any real melt's, and the glass has no hydrogen or pores, so a deposited film may be denser or lighter. This composition may crystallise or unmix when it is really melted. In tests r²SCAN-D3 lowered the potential's resting cells by 20 to 75 meV/atom, so the potential's structures are approximate.", "check_against_measurements": "None of these values has been checked against measurements.", "atoms_in_the_cell": {"As": 8, "Se": 57, "Si": 14}, "shows_crystalline_order": false, "formation_energy_ev_per_atom": -0.204, "r2scan_gap_ev": 1.11, "r2scan_gap_without_tail_states_ev": 1.874, "hse06_gap_ev": 1.598, "hse06_gap_without_tail_states_ev": 2.466, "relaxation": {"converged": true, "steps": 13, "energy_change_ev": -1.626, "largest_force_left_ev_per_angstrom": 0.053}, "structure_from_the_learned_potential": {"cubic_cell_side_angstrom": 13.647, "positions_angstrom": {"As": [[1.481, 12.827, 9.741], [7.001, 8.453, 10.419], [0.356, 2.665, 2.433], [12.412, 12.892, 3.587], [12.133, 0.919, 11.56], [10.425, 7.075, 0.378], [0.19, 3.457, 6.759], [9.516, 2.882, 12.938]], "Se": [[8.43, 10.528, 3.855], [7.911, 11.901, 7.169], [7.119, 3.137, 12.569], [12.528, 3.706, 0.465], [10.273, 4.494, 11.275], [7.023, 8.281, 7.979], [3.963, 10.196, 0.723], [9.738, 0.988, 11.475], [8.811, 10.098, 10.372], [5.317, 6.84, 13.11], [6.424, 4.597, 9.458], [3.085, 8.78, 7.606], [5.721, 2.955, 2.31], [1.826, 13.096, 2.364], [6.304, 10.528, 0.997], [4.53, 6.109, 9.303], [8.016, 1.634, 5.001], [1.134, 7.861, 4.446], [3.609, 5.412, 3.336], [2.336, 4.74, 0.504], [10.005, 5.193, 4.027], [4.866, 8.671, 4.295], [7.195, 4.583, 7.183], [12.049, 1.627, 3.399], [3.064, 4.799, 10.614], [10.98, 12.251, 1.742], [4.977, 6.434, 4.975], [8.113, 0.216, 1.281], [0.477, 10.346, 0.939], [0.66, 3.93, 12.633], [8.406, 7.698, 1.52], [10.551, 9.598, 7.007], [5.101, 9.913, 10.819], [12.366, 1.207, 9.138], [13.524, 4.689, 3.733], [0.271, 11.21, 8.394], [12.165, 12.132, 11.743], [2.268, 11.211, 5.129], [2.108, 7.964, 12.141], [9.115, 6.336, 12.094], [10.856, 13.074, 5.464], [0.933, 0.345, 0.35], [5.35, 12.909, 3.617], [10.466, 3.837, 5.901], [3.525, 12.528, 8.443], [0.448, 2.81, 9.108], [4.886, 0.261, 13.6], [10.889, 9.296, 13.155], [12.053, 5.056, 7.109], [2.181, 11.439, 11.594], [8.985, 7.044, 5.06], [5.204, 2.465, 9.584], [2.113, 1.304, 3.754], [6.83, 1.135, 8.57], [2.058, 5.004, 6.779], [11.714, 8.787, 3.199], [4.627, 2.174, 5.733]], "Si": [[5.956, 1.437, 4.031], [6.126, 12.752, 1.478], [2.88, 9.023, 5.355], [0.435, 11.988, 12.967], [9.437, 8.539, 3.362], [11.869, 10.18, 1.366], [9.574, 11.216, 5.73], [6.686, 2.411, 6.68], [8.577, 9.946, 8.114], [1.741, 5.66, 4.617], [3.256, 6.05, 12.518], [4.194, 8.764, 12.587], [6.535, 1.705, 0.578], [2.294, 10.925, 7.396]]}}, "structure_relaxed_by_dft": {"cubic_cell_side_angstrom": 13.647, "positions_angstrom": {"As": [[1.509, 12.875, 9.772], [7.046, 8.602, 10.603], [0.163, 2.823, 2.308], [12.542, 13.014, 3.64], [12.292, 1.094, 11.547], [10.704, 7.247, 0.335], [13.461, 3.293, 6.442], [9.634, 3.224, 12.99]], "Se": [[8.609, 10.475, 3.784], [7.717, 11.83, 6.977], [7.186, 3.024, 12.537], [12.365, 3.966, 0.139], [10.046, 4.704, 11.122], [7.082, 8.197, 8.207], [4.014, 9.833, 0.94], [9.943, 1.076, 11.963], [8.599, 10.462, 10.363], [5.237, 6.606, 12.835], [6.293, 4.413, 9.622], [3.062, 8.787, 7.832], [6.064, 3.09, 2.323], [1.581, 13.406, 2.373], [6.264, 10.562, 1.09], [4.575, 5.915, 8.963], [8.063, 1.321, 4.992], [1.19, 7.792, 4.646], [3.497, 5.148, 3.342], [2.511, 4.236, 0.057], [9.487, 5.172, 4.01], [4.989, 8.355, 4.557], [8.044, 4.133, 7.538], [11.963, 1.703, 3.44], [2.803, 5.0, 10.194], [11.187, 12.464, 1.721], [4.901, 6.04, 5.016], [8.039, 0.1, 1.349], [0.55, 10.48, 0.887], [0.581, 3.779, 12.356], [8.774, 7.34, 1.832], [10.417, 9.61, 7.051], [5.042, 9.891, 10.951], [11.89, 1.45, 9.193], [13.371, 4.922, 3.491], [0.302, 11.286, 8.426], [12.408, 12.277, 11.556], [2.447, 11.02, 5.199], [2.003, 7.917, 12.336], [9.148, 6.548, 12.228], [10.921, 13.059, 5.64], [0.825, 0.619, 0.218], [5.149, 13.109, 3.641], [10.043, 3.769, 5.888], [3.526, 12.61, 8.44], [0.416, 2.155, 8.524], [4.806, 0.354, 13.624], [10.723, 9.557, 13.223], [11.706, 4.843, 7.176], [2.38, 11.662, 11.696], [9.626, 7.19, 5.352], [5.045, 2.356, 9.398], [2.155, 1.703, 3.52], [6.731, 0.937, 8.641], [1.749, 4.681, 6.695], [11.998, 8.93, 3.113], [4.863, 2.515, 5.792]], "Si": [[5.979, 1.573, 4.021], [5.967, 12.786, 1.516], [2.997, 8.83, 5.555], [0.565, 12.161, 12.966], [9.775, 8.552, 3.507], [11.944, 10.375, 1.325], [9.562, 11.293, 5.715], [6.923, 2.231, 6.741], [8.439, 10.017, 8.156], [1.627, 5.554, 4.565], [3.12, 5.933, 12.309], [4.151, 8.641, 12.63], [6.565, 1.69, 0.59], [2.333, 10.939, 7.479]]}}, "run_times": ["a learned potential's quench at 0.5 K/ps in LAMMPS, 4 melts to a run, 4 runs (400 atoms): 5,952 to 6,077 s each on 4 vCPUs (AMD EPYC).", "a learned potential's quench of 6 small cells in LAMMPS (79 atoms): 188 s on 4 vCPUs (Intel Xeon).", "r²SCAN-D3 relaxation, 6 runs (77 to 81 atoms): 189 to 646 s each on 16 vCPUs (AMD EPYC, Intel Xeon).", "r²SCAN-D3 single point, 6 runs (77 to 81 atoms): 8 to 22 s each on 16 vCPUs (AMD EPYC, Intel Xeon).", "HSE06 single point (79 atoms): 301 s on 16 vCPUs (AMD EPYC).", "HSE06 single point, 5 runs (77 to 81 atoms): 27 to 68 s each on 16 vCPUs (AMD EPYC, Intel Xeon)."]}